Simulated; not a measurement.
{"formula": "Ti3Cr2Si3", "space_group": "P6_3/mcm", "property": "magnetocrystalline anisotropy and orbital moments", "method": {"name": "r²SCAN with spin–orbit coupling, in the projected form, by second variation, summed by tetrahedra, without the spins' canting", "program": "dft", "known_error": "On 20 ferromagnetic metals in our tests, given their measured structures and orders, it had the measured easy direction for 16 and the anisotropy constant within a factor of two for 10, but another order can reverse its sign. r²SCAN has no unique form for spins that can tilt. On 60 random magnets with small cells, in the DFT code but with smearing, older PAW data and coarser k-meshes, the spin–orbit part in its multicollinear form, which we trust less, differed from the projected form's by a median of 21%, and had the other sign for 6."}, "notes": ["The anisotropy is for 0 K, and includes the dipolar energy. We haven't tested the orbital moments against measurements.", "The remaining notes are on the crystal's structure and ground state.", "r²SCAN can give a metal moments that are too large, or that the real one lacks, and can choose the wrong order."], "structure": {"cell": {"a": 7.237, "c": 4.824}, "sites": [["Ti", "6g", 0.2423, 0, 0.25], ["Cr", "4d", "1/3", "2/3", 0], ["Si", "6g", 0.5965, 0, 0.25]], "relaxed_in": "r²SCAN", "starting_structure": "a guess, made by putting other elements into another crystal's structure, and relaxing or resizing it with learned potentials"}, "values": {"anisotropy_constant_MJ_per_m3": 0.062, "anisotropy_energy_meV_per_magnetic_atom": 0.021, "easy_axis": "c", "direction_is_clear_of_the_k_point_error": false, "orbital_moments_μB": {"spins along c": {"Cr": -0.001}, "spins along a": {"Cr": -0.004}}}, "ground_state": {"method": "r²SCAN", "program": "dft", "energy_above_hull_meV_per_atom": 0, "magnetic_order": "antiferromagnetic"}, "notes_on_the_results": {"notes": ["In the calculated order, spins are opposed in all of the Cr–Cr pairs at 2.41 Å. The real crystal's pattern can be another.", "Spin–orbit coupling is added to the collinear state by second variation. In r²SCAN the spin moments within atomic spheres are Cr ±1.27 μB.", "The easy axis comes out as c. Spins at right angles to it, along a, cost 0.0212 meV per magnetic atom more, so K = 0.062 MJ/m³, to within about 0.033 from the k-points and how they are summed. K is too near its error, so which direction is easier isn't settled.", "In meV per magnetic atom, the energy along a less that along c is made of +0.0375 from spin–orbit coupling in second variation with smearing, +0.0000 from removing the smearing and −0.0163 from the dipolar fields between the atoms (without a sample's shape). Half the change in each element's spin–orbit energy is Ti +0.0048, Cr +0.0317, Si +0.0004. That splits what two elements cause together equally between them, and would add up to the first part if second order were exact.", "Orbital moments are means over a site's atoms, projected on orthogonalised (Löwdin) atomic orbitals, in second variation, and positive where parallel to the atom's spin.", "The dipolar part is summed over the spin density of the run without spin–orbit coupling. It leaves out each atom's field on itself, taking an atom to be all the points that lie nearest to it. With touching spheres as the atoms, it would be −0.0167 meV per magnetic atom, in place of −0.0163.", "In its projected form, r²SCAN sees the spin density only along the direction that is being tested, so a tilt of the spins away from that direction has no exchange field. Symmetry lets the spins cant when they lie along some of these directions. The projected form leaves out the energy of that canting, which can exceed the whole anisotropy, and reverse its sign.", "The finest k-mesh has 5,400 points. The directions' energies are summed on it by tetrahedra, which have no smearing but converge more slowly with the k-mesh. The density, the spin and orbital moments and the elements' shares have a Gaussian smearing of 0.1 eV. The PAW data and the cutoff, of 528 eV, are the defaults of the DFT code."]}, "run_times": {"this_property": ["r²SCAN single point (16 atoms, 200 k-points, spin-polarised): 66 s on 4 vCPUs (Intel Xeon).", "NumPy and SciPy, dipolar sum over the spin density: 14 s on 4 vCPUs (Intel Xeon).", "r²SCAN single point with force-theorem magnetic anisotropy, continued from the converged state, 2 runs (16 atoms, 200 k-points, spin-polarised): 10 min (1,600-point k-mesh for the non-self-consistent bands) and 25 min (5,400-point k-mesh for the non-self-consistent bands) on 4 vCPUs (Intel Xeon).", "Together these used 2.4 vCPU-hours."]}}